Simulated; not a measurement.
{"formula": "Zn3Mn3O8", "space_group": "C2/m", "property": "magnetic ground state among collinear orders", "method": {"name": "r²SCAN", "program": "dft", "known_error": "On insulators without a U in our tests, it told rightly whether a magnet has a net moment or is an antiferromagnet in 124 of 135, missed measured ordered moments by 0.4 μB on average, and gave an order to 9 of 22 that really have none. Its competing phases and elements may have used any of our builds. Put on one zero, their energies agreed within 0.13 meV per atom in nine of ten, but about one magnetic run in fifty ended in another state."}, "notes": ["The moments are spins alone, and a site's is that within a sphere whose radius is about 0.4 of its atom's shortest bond.", "A label such as Mn1 counts that element's sites, in the structure's order."], "caution": "Some of these results are doubtful; see the notes after them.", "values": {"magnetic_order": "ferromagnetic", "kind_of_order_is_decided_in_this_method": false, "net_moment_μB_per_formula_unit": 11.0, "magnetisation_T": 0.87, "site_moments_μB": {"Mn1": 2.6, "Mn2": 3.28, "O1": 0.15}, "list_of_orders": [{"order": "parallel spins", "energy_meV_per_magnetic_atom": 0}, {"order": "spins opposed in none of the Mn1–Mn2 pairs at 2.96 Å, none of the Mn2–Mn2 pairs at 2.98 Å and all at 5.05 Å", "energy_meV_per_magnetic_atom": 0.6}, {"order": "spins opposed in half of the Mn1–Mn2 pairs at 2.96 Å, none of the Mn2–Mn2 pairs at 2.98 Å and all at 5.05 Å", "energy_meV_per_magnetic_atom": 13.4}, {"order": "spins opposed in all of the Mn1–Mn2 pairs at 2.96 Å, none of the Mn2–Mn2 pairs at 2.98 Å and none at 5.05 Å", "energy_meV_per_magnetic_atom": 19.9}]}, "structure": {"cell": {"a": 10.101, "b": 5.961, "c": 6.005, "beta": 125.58}, "sites": [["Zn", "2a", 0, 0, 0], ["Zn", "4i", 0.3751, 0, 0.6012], ["Mn", "2c", 0, 0, 0.5], ["Mn", "4e", 0.25, 0.25, 0], ["O", "4i", 0.231, 0, 0.7173], ["O", "4i", 0.2466, 0, 0.1988], ["O", "8j", 0.0142, 0.2257, 0.7437]], "relaxed_in": "r²SCAN", "starting_structure": "a guess, made by putting other elements into another crystal's structure, and relaxing or resizing it with learned potentials"}, "ground_state": {"method": "r²SCAN", "program": "dft", "energy_above_hull_meV_per_atom": 18}, "notes_on_the_results": {"notes": ["By their coarse meshes of k-points, the list's energies can be several meV off.", "The magnetic order is undecided, since the lowest states are too close to rank with confidence. One of them has opposed spins and no net moment, and the values are for another.", "This is the lowest state found from 15 collinear starts. The list's distances and energies, per Mn, are from rougher runs with fewer k-points, on the structure relaxed from parallel spins. With the full k-points, and relaxed only where that promised a gain, the best other state lies 0.7 meV per Mn higher. The gap depends on the order: in r²SCAN and on the same k-points, another state, with opposed spins and no net moment, has a gap that is 0.31 eV wider. The list leaves out further states, from +13.8 up.", "Without a U, the gap in r²SCAN of a compound with moments on an open d shell can be several times too narrow."]}}